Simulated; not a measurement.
{"material": "P-4m2 InGaSb₂(112) [zincblende (110)] on F-43m AlSb(110)", "family": "junctions of semiconductors and insulators", "design": {"substrate": "AlSb", "film": "InGaSb2", "fit": 1}, "method": "One abrupt interface between two stoichiometric slabs in vacuum, at 0 K, with the film strained to the substrate. Indices are on the axes of each space group's standard setting. Each crystal was relaxed beforehand in r²SCAN+rVV10 in VASP. The learned potential PET-MAD ranked its faces and endings, and with D3 chose the arrangement, and but for magnetic metals and some other magnets set the film's thinning and inner displacements and each slab's far face, which DFT holds as they are. r²SCAN+rVV10 in our DFT code (PAW, 480 eV, dipole correction) relaxed up to 6 Å on each side of the interface, and the same atoms of each slab alone, for up to three pairs of endings. The values are those of the pair with the highest work of separation less the cost of its two cuts, which is the potential's less what the bare slabs gain in DFT. Band edges are those of the unstrained bulk crystals in HSE06, plus any spin–orbit shift from r²SCAN in VASP, lined up by the atoms' potentials in each slab's middle, and followed to the interface along any field there.", "check_against_measurements": {"summary": "The valence offsets were compared with published measurements on 103 pairs, whatever face was measured, and the conduction offsets on 40, many of them derived from measured gaps. They were 0.91 and 0.93 eV off (root mean square). Half of the valence offsets were within 0.38 eV, but 19 missed by over 1 eV, and the worst by 3.9 eV. Sorted afterwards, those with a face that is said to be made neutral by a partly filled plane, or with a warning of a field, did no better than predicting no change, and those with a gap of over 6 eV were about 1.2 eV off. The work and the dipole are unchecked. About a fifth of the library was added after this comparison: most of its magnets, ordered alloys and semimetals, every crystal of over 24 atoms, and those with Pr, Nd or a noble gas.", "properties": {"valence offset": {"bar": "missed, with a mean error in a change of 0.92 eV, against a bar of 0.35 and 1.76 for predicting no change", "least_change_taken_as_resolved": "0.95 eV"}, "conduction offset": {"bar": "missed, with a mean error in a change of 0.70 eV, against a bar of 0.35 and 1.42 for predicting no change", "least_change_taken_as_resolved": "0.95 eV"}}}, "known_limit": "Our DFT code often warns that a k-mesh, which is shifted off Γ, lacks the crystal's symmetry. For 107 bulk crystals with that warning, the HSE06 gaps were within 0.1 eV of VASP's. Its effect on the slabs is untested.", "warnings": ["InGaSb₂ is a small ordered cell, which stands for a crystal whose mixed atoms are usually disordered. Its gap and band edges may differ from a random one's by a few tenths of an eV.", "Nothing tests how far the two crystals would react in time, or whether this interface could be grown. Other faces, endings or oxygen contents can give very different values."], "caution": "Some of these results are doubtful; see the notes after them.", "substrate": {"formula": "AlSb", "space_group": "F-43m", "lattice_lengths_A": [6.165, 6.165, 6.165], "face": "(110)", "cells_in_the_ending": 1, "outer_planes_before_relaxing": "AlSb, AlSb at 2.2 Å", "on_the_relaxed_bare_face": "each element's outermost atom lies at a depth of 0.0 Å for Sb and 0.8 Å for Al", "hse06_gap_eV": 1.55, "r2scan_rvv10_gap_without_spin_orbit_coupling_eV": 1.45, "spin_orbit_coupling_included": true, "bare_ionisation_energy_eV": 5.07, "bare_electron_affinity_eV": 3.51}, "film": {"formula": "InGaSb2", "space_group": "P-4m2", "lattice_lengths_A": [4.445, 4.445, 6.388], "face": "(112)", "cells_in_the_ending": 1, "outer_planes_before_relaxing": "InGaSb₂, InGaSb₂ at 2.3 Å", "on_the_relaxed_bare_face": "each element's outermost atom lies at a depth of 0.0 Å for Sb, 0.9 Å for In and 1.0 Å for Ga", "note": "The lattice lengths are the unstrained crystal's, and the bare levels the strained film's.", "hse06_gap_eV": 0.11, "r2scan_rvv10_gap_without_spin_orbit_coupling_eV": 0.06, "spin_orbit_coupling_included": true, "bare_ionisation_energy_eV": 4.42, "bare_electron_affinity_eV": 4.31}, "fit": "1 cell of InGaSb₂(112) on 2 of AlSb(110), with [1-10] along [001], in 53.8 Å² and 84 atoms; the film is strained by −1.9% and −2.7% in the plane and +1.7% along its normal", "values": {"valence_offset_eV": 0.6, "conduction_offset_eV": -0.84, "work_of_separation_J_per_m2": 1.36, "shortest_distance_across_A": 2.65, "interface_dipole_eV": -0.04, "alignment": "straddling (type I), with the lower conduction edge in InGaSb₂ and the higher valence edge in InGaSb₂"}, "standard_errors": {}, "definitions": {"valence_offset_eV": "The film's valence edge less the substrate's.", "conduction_offset_eV": "The film's conduction edge less the substrate's.", "work_of_separation_J_per_m2": "The energy to part the interface into two relaxed slabs, with the film still strained.", "shortest_distance_across_A": "The shortest distance between an atom of the substrate and one of the film.", "interface_dipole_eV": "How far joining raises the film's levels against the substrate's, from where a common vacuum level puts them."}, "search": ["the learned potential PET-MAD, with D3's dispersion, relaxed 32 placings, and has a work of separation of 1.39 J/m² for this one", "AlSb ends, before relaxing and in one cell of its face, in AlSb, AlSb at 2.2 Å", "InGaSb₂ ends, before relaxing and in one cell of its face, in InGaSb₂, InGaSb₂ at 2.3 Å", "InGaSb₂'s indices are on its ordered cell's axes, and its (112) is the (110) face of its parent zincblende"], "other_endings": [], "bonding": "shortest distance across 2.65 Å (Sb–Al, the film's atom first); contacts within 1.17 times their covalent radii and 0.7 Å of both atoms' shortest: Sb–Al 3.7 per nm² at 2.65–2.66 Å, Ga–Sb 1.9 per nm² at 2.67 Å, In–Sb 1.9 per nm² at 2.79 Å", "structure": {"cell_A": [[0.0, 6.165, 0.0], [-8.719, 0.0, 0.0], [0.0, 0.0, 60.48]], "symbols": "Al Sb Al Sb Al Sb Al Sb Al Sb Al Sb Al Sb Al Sb Al Sb Al Sb Al Sb Al Sb Al Sb Al Sb Al Sb Al Sb Al Sb Al Sb Al Sb Al Sb Al Sb Al Sb Sb In Ga Sb Sb In Ga Sb Sb In Ga Sb Sb In Ga Sb Sb In Ga Sb Sb In Ga Sb Sb In Ga Sb Sb In Ga Sb Sb In Ga Sb Sb In Ga Sb", "substrate_atoms": 44, "positions_from_the_learned_potential_A": [[-4.37, 0.49, 8.52], [-2.18, 1.73, 7.71], [-2.18, 3.06, 10.03], [-4.36, 4.61, 10.17], [-4.36, 0.02, 12.33], [-2.18, 1.57, 12.29], [-2.18, 3.08, 14.49], [-4.36, 4.62, 14.49], [-4.36, 0.0, 16.67], [-2.18, 1.54, 16.67], [-2.18, 3.08, 18.85], [-4.36, 4.62, 18.85], [-4.36, 0.0, 21.03], [-2.18, 1.54, 21.03], [-2.18, 3.08, 23.21], [-4.36, 4.62, 23.21], [-4.36, 6.16, 25.39], [-2.18, 1.54, 25.38], [-2.18, 3.09, 27.55], [-4.37, 4.61, 27.56], [-4.42, 0.01, 29.71], [-2.19, 1.44, 29.65], [-0.01, 0.49, 8.52], [-6.54, 1.73, 7.71], [-6.54, 3.06, 10.03], [-8.72, 4.61, 10.17], [-0.0, 0.02, 12.33], [-6.54, 1.57, 12.29], [-6.54, 3.08, 14.49], [-8.72, 4.62, 14.49], [0.0, 0.0, 16.67], [-6.54, 1.54, 16.67], [-6.54, 3.08, 18.85], [0.0, 4.62, 18.85], [-8.72, 0.0, 21.03], [-6.54, 1.54, 21.03], [-6.54, 3.08, 23.21], [-8.72, 4.62, 23.21], [-0.01, 0.0, 25.37], [-6.54, 1.53, 25.38], [-6.55, 3.09, 27.53], [-8.72, 4.63, 27.55], [-8.68, 0.01, 29.71], [-6.54, 1.6, 29.74], [-2.54, 1.7, 52.77], [-0.22, 0.47, 51.89], [-4.64, 0.49, 51.84], [-6.68, 1.92, 52.59], [-4.66, 4.64, 50.17], [-2.41, 2.99, 50.23], [-6.78, 3.07, 50.17], [-0.17, 4.64, 49.98], [-6.83, 1.6, 47.93], [-4.58, 6.16, 47.84], [-0.22, 0.03, 47.84], [-2.33, 1.6, 47.75], [-0.26, 4.68, 45.65], [-6.72, 3.08, 45.56], [-2.36, 3.11, 45.56], [-4.47, 4.69, 45.48], [-2.4, 1.6, 43.37], [-0.15, 6.16, 43.29], [-4.51, 0.03, 43.29], [-6.62, 1.6, 43.2], [-4.55, 4.68, 41.09], [-2.29, 3.08, 41.01], [-6.65, 3.11, 41.01], [-0.04, 4.69, 40.92], [-6.69, 1.6, 38.82], [-4.44, 6.16, 38.73], [-0.08, 0.03, 38.73], [-2.19, 1.6, 38.65], [-0.13, 4.69, 36.55], [-6.61, 3.08, 36.46], [-2.24, 3.12, 36.47], [-4.35, 4.68, 36.37], [-2.29, 1.62, 34.29], [-0.05, 6.16, 34.17], [-4.38, 0.03, 34.2], [-6.5, 1.59, 34.11], [-4.45, 4.77, 31.96], [-2.25, 3.08, 31.91], [-6.51, 3.11, 31.94], [-8.66, 4.62, 31.86]], "relaxed_positions_A": [[-4.37, 0.49, 8.52], [-2.18, 1.73, 7.71], [-2.18, 3.06, 10.03], [-4.36, 4.61, 10.17], [-4.36, 0.02, 12.33], [-2.18, 1.57, 12.29], [-2.18, 3.08, 14.49], [-4.36, 4.62, 14.49], [-4.36, 0.0, 16.67], [-2.18, 1.54, 16.67], [-2.18, 3.08, 18.85], [-4.36, 4.62, 18.85], [-4.36, 0.0, 21.03], [-2.18, 1.54, 21.03], [-2.18, 3.08, 23.21], [-4.36, 4.62, 23.21], [-4.36, 6.16, 25.39], [-2.18, 1.54, 25.38], [-2.18, 3.09, 27.55], [-4.37, 4.61, 27.56], [-4.42, 0.01, 29.71], [-2.19, 1.44, 29.65], [-0.01, 0.49, 8.52], [-6.54, 1.73, 7.71], [-6.54, 3.06, 10.03], [-8.72, 4.61, 10.17], [-0.0, 0.02, 12.33], [-6.54, 1.57, 12.29], [-6.54, 3.08, 14.49], [-8.72, 4.62, 14.49], [0.0, 0.0, 16.67], [-6.54, 1.54, 16.67], [-6.54, 3.08, 18.85], [0.0, 4.62, 18.85], [-8.72, 0.0, 21.03], [-6.54, 1.54, 21.03], [-6.54, 3.08, 23.21], [-8.72, 4.62, 23.21], [-0.01, 0.0, 25.37], [-6.54, 1.53, 25.38], [-6.55, 3.09, 27.53], [-8.72, 4.63, 27.55], [-8.68, 0.01, 29.71], [-6.54, 1.6, 29.74], [-2.54, 1.7, 52.77], [-0.22, 0.47, 51.89], [-4.64, 0.49, 51.84], [-6.68, 1.92, 52.59], [-4.66, 4.64, 50.17], [-2.41, 2.99, 50.23], [-6.78, 3.07, 50.17], [-0.17, 4.64, 49.98], [-6.83, 1.6, 47.93], [-4.58, 6.16, 47.84], [-0.22, 0.03, 47.84], [-2.33, 1.6, 47.75], [-0.26, 4.68, 45.65], [-6.72, 3.08, 45.56], [-2.36, 3.11, 45.56], [-4.47, 4.69, 45.48], [-2.4, 1.6, 43.37], [-0.15, 6.16, 43.29], [-4.51, 0.03, 43.29], [-6.62, 1.6, 43.2], [-4.55, 4.68, 41.09], [-2.29, 3.08, 41.01], [-6.65, 3.11, 41.01], [-0.04, 4.69, 40.92], [-6.69, 1.6, 38.82], [-4.44, 6.16, 38.73], [-0.08, 0.03, 38.73], [-2.19, 1.6, 38.65], [-0.13, 4.69, 36.55], [-6.61, 3.08, 36.46], [-2.24, 3.12, 36.47], [-4.35, 4.68, 36.37], [-2.29, 1.62, 34.29], [-0.05, 6.16, 34.17], [-4.38, 0.03, 34.2], [-6.5, 1.59, 34.11], [-4.45, 4.77, 31.96], [-2.25, 3.08, 31.91], [-6.51, 3.11, 31.94], [-8.66, 4.62, 31.86]], "largest_force_eV_per_A": 0.072}, "notes_on_the_results": {"warnings": ["r²SCAN inverts InGaSb₂'s bands, at least with spin–orbit coupling, so its shifts are those of its p and s levels at Γ, which were told apart once beforehand. Its edges are less sure for that."]}, "run_times": ["structure search with the learned potential PET-MAD and D3 (84 atoms): 132 s on 16 vCPUs (Intel Xeon).", "r²SCAN+rVV10 potentials and edges of a bulk crystal in our DFT code, 2 runs (2 to 4 atoms): 4 to 8 s each on 16 vCPUs (AMD EPYC).", "HSE06 band edges of a bulk crystal in our DFT code, 2 runs (2 to 4 atoms): 6 to 15 s each on 16 vCPUs (AMD EPYC).", "r²SCAN+rVV10 relaxation of a slab in our DFT code, 3 runs (40 to 84 atoms): 24 to 82 s each on 16 vCPUs (AMD EPYC).", "r²SCAN+rVV10 single point of a slab in our DFT code, 3 runs (40 to 84 atoms): 26 to 154 s each on 16 vCPUs (AMD EPYC)."]}